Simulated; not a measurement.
{"film": "amorphous In–Ga–Zn oxide (In:Ga:Zn = 2:1:1)", "defect": "one F in place of an O", "series": "F atoms in place of O in amorphous In–Ga–Zn oxide (In:Ga:Zn = 2:1:1), from site to site", "method": "Plane-wave PAW DFT in our DFT code, at the one k-point (¼, ¼, ¼) and at the film's own fixed lattice. r²SCAN found the structures, with the middle of a smooth cutoff at 330 eV in the searches and then at 540 eV. HSE06, DD-PBE0 and HISS are single points at those structures, at 510 eV. DD-PBE0 has 1/ε∞ = 0.267 of exact exchange, by the film's calculated ε∞, and HISS is a double range-separated hybrid. An even number of electrons was relaxed without spin, and then tested for a lower magnetic state in r²SCAN, but not in the hybrids. \"HSE06, relaxed\" is no single point, but has each structure converged again in HSE06. At each charge DFT relaxed starting structures about the site. Where a first round of those gave a form of the wanted sort, with an even number of electrons, a learned potential proposed more. The lowest form of that sort was taken, which needn't be the lowest in the cell. Where hops were searched, it then settled, step by step, into any lower minimum that it reaches with its charge kept, either over less than 0.2 eV or, if that minimum is no hop away, by a way no higher than its lowest hop. The film wasn't annealed about it. At +1 it's the ion F⁻ at the chosen O's site, or within 2.5 Å of it. At −1, r²SCAN searched for a form that traps two further electrons on metals, of which one lies within 4.2 Å of that site or of the ion. Where there is none, or the level (+1/−1) lies over the conduction edge, it's a shallow donor as far as this search shows, and any such trap is at most metastable. Its starts had the ion at or beside its site, so that form and level are for an ion that has had no time to diffuse away. Parting into a neutral vacancy and a distant ion is often lower, and is estimated apart, where both were calculated. That adds the vacancy's formation energy to that of the added ion that is its cell's lowest in r²SCAN, with no interaction or barrier. Charge 0 wasn't searched, since all three traps of one electron that we tested gave it to the band in a larger cell. A hop moves the defect by over 1.5 Å, or changes which anions are bonded to each other. It keeps its charge all the way, and in r²SCAN has a barrier back of at least 0.15 eV. Ways on which the charge leaves for a band weren't aimed at, and don't count. A move of under 2.5 Å counts only if the ion both loses a metal and gains one. Changing places with an O was hardly searched. A hop may only cross the void that it's in, and leaving that can take several times as much, so the lowest doesn't show how mobile it is. Its hops were aimed at places between the film's atoms. Most leave its own site vacant, though an O may move in. Those by way of a second vacancy, which may be far lower, weren't searched. A hop's barrier is r²SCAN's highest saddle over the start, with no zero-point energy or correction for images. Where it has several, those within 0.1 eV of that one were tested too, and some lower ones, as where its prefactor is large. Its rate adds the waiting time over any of them that lengthens the wait by a quarter or more in some method. An untested one may still be the slowest. A rate is along that one way, and counts no time in any minimum but the start. A hop's end may fall further. A single hop may be undone, so these aren't the activation energies of diffusion. Climbing-image nudged elastic bands (NEBs) ran towards the likeliest neighbouring minima. A saddle was sought at each hump, and any that converged was relaxed down both sides, until saddles, or NEBs with no hump, joined the two ends, or a few rounds had run. The lowest hops found are given, with each sort of end in turn. Rates are from harmonic transition-state theory with quantum modes and no thermal expansion, times Skodje and Truhlar's tunnelling factor for a parabolic barrier. A prefactor is one saddle's rate divided by exp(−barrier/kT), so it includes the zero-point energy, which the barrier leaves out. Every method's rate has r²SCAN's prefactor, in which any other mode within 15 cm⁻¹ of zero counts as 15. The modes are the whole cell's, at the lower cutoff. Structures and charges are r²SCAN's. A way that was still unjoined after a few rounds of NEBs was dropped, unless those put it under every joined hop, in which case more were run. In, Ga and Zn count as bonded to O, F or N within 2.65, 2.35 and 2.5 Å, and to Cl within 0.35 more. Two anions are bonded within 2.1 Å, or 2.3 with Cl. A metal's count of O leaves out an added O₂. Its bond to O is broken or made if it passes that length by 0.15 Å on both sides.", "film's_making": "The film is modelled by 8 cubic, periodic and stoichiometric cells of 171 atoms, with no surface and no hydrogen of their own. A learned potential cooled each from a melt, at 10 K/ps from 1,900 to 700 K, at no pressure. r²SCAN relaxed the cells to zero pressure, though a cube keeps a shear stress of about 1 GPa, and aged them: it put a vacancy (neutral, and +2) or a proton at each O, or a hydride beside each metal atom, relaxed, undid that and relaxed again, and kept any form that was over 0.04 eV lower with no O–O or metal–metal bond. A wider search can still find lower ones. A sputtered or ALD film isn't made so, and its structure may differ.", "known_errors": "At 14 sites of seven such defects in two compositions, r²SCAN's search was repeated with about twice the starts and paths. Two, of F and Cl in an O's place, found lower starts and hadn't ended. Of the others' 14 lowest barriers, eight stayed within 0.05 eV, and six fell, by 3 to 23%, so a lower hop is often missed. Converged again in cells four times as large, in r²SCAN at the lower cutoff, 13 barriers moved by 0.06 eV (root mean square; 4% of their mean), and one of them by about 20%. Another, which moves 26 atoms, didn't converge there. At the same structures, 94 r²SCAN barriers, none of them O₂'s, differed in VASP by 0.05 eV (root mean square; 4% of their mean), and the oxide ion's by 9%. Against the RPA at the same structures, 131 barriers of F, Cl, N₂ and the oxide ion differed by 8% in r²SCAN, 4% in HSE06, 5% in DD-PBE0 and 14% in HISS (root mean squares, over their mean of 1.3 eV). These defects' prefactors weren't tested, and nor was the harmonic approximation.", "lab_check": "We know of no measured barrier or rate that is surely this defect's, so these values are unchecked.", "cell": {"atoms": "In36 Ga18 Zn18 O99", "side_Å": 13.01, "film's_density_g/cm³": 6.1}, "site": "cell 2, site 152 (InGa2), an O that was chosen at random, apart from its cell's others", "charges": [{"charge": "+1", "start": {"it_is": "a fluoride ion", "its_anions": [{"atom": "F", "its_metals_(and_how_many_O_each_has)": "Ga at 2.01 Å (3 O), Ga at 2.02 Å (4 O), In at 2.28 Å (5 O)", "Bader_charge_e": -0.8}]}, "search": "18 relaxations at neighbouring places, 12 NEBs and 14 saddles, some of which may be the same", "hops": [{"hop": "F changes places with an O", "its_move_Å": 2.96, "its_metals": {"kept": "In", "lost": "Ga2", "gained": "InZn"}, "from_its_site_at_the_start_and_the_end_Å": [0.2, 2.8], "an_O_ends_within_1_Å_of_where_it_was": true, "saddles_on_the_way": 2, "film's_change": {"furthest_move": "F by 2.96 Å", "move_over_0.5_Å": "1 F and 1 O", "bonds_broken": "1 In–O and 1 Zn–O", "bonds_made": "1 Ga–O"}, "saddle": {"its_unstable_mode_moves_most": "F", "its_anions": [{"atom": "F", "its_metals_(and_how_many_O_each_has)": "Ga at 1.86 Å (3 O), In at 2.53 Å (5 O)", "Bader_charge_e": -0.77}], "atoms_within_3.5_Å_of_the_moving_F_xyz": "F 0.00 0.00 0.00; Ga 0.67 -1.39 1.03; O -0.45 0.38 2.40; In -1.65 1.59 1.08; O -0.38 -2.60 0.13; O 2.27 1.21 -1.10; O 2.34 -1.82 0.13; O -0.82 2.83 -0.48; Ga -2.08 -2.11 -0.37; O -0.41 1.15 -3.01; O -2.21 -1.35 -2.04; O -3.19 0.84 -0.13; O 1.31 -1.74 -2.58; Ga 2.88 1.69 0.49", "imaginary_wavenumber_cm⁻¹": 66}, "end": {"it_is": "a fluoride ion", "its_anions": [{"atom": "F", "its_metals_(and_how_many_O_each_has)": "In at 2.08 Å (4 O), Zn at 2.21 Å (3 O), In at 2.39 Å (5 O)", "Bader_charge_e": -0.79}]}, "end_over_the_start_eV": {"r²SCAN": -0.48, "HSE06": -0.59, "DD-PBE0": -0.61, "HISS": -0.74, "HSE06, relaxed": -0.58}, "barrier_eV": {"r²SCAN": 1.76, "HSE06": 1.76, "DD-PBE0": 1.77, "HISS": 1.86, "HSE06, relaxed": 1.77}, "barrier's_range_across_methods": {"eV": 0.1, "percent_of_their_mean": 5}, "zero-point_change_eV": 0.0, "rates": {"100 °C": {"prefactor_THz": 17.0, "log10_of_the_rate_per_second": {"r²SCAN": -10.5, "HSE06": -10.5, "DD-PBE0": -10.7, "HISS": -11.8, "HSE06, relaxed": -10.7}, "range_in_decades": 1.3}, "250 °C": {"prefactor_THz": 18.0, "log10_of_the_rate_per_second": {"r²SCAN": -3.7, "HSE06": -3.7, "DD-PBE0": -3.8, "HISS": -4.6, "HSE06, relaxed": -3.8}, "range_in_decades": 0.9}, "400 °C": {"prefactor_THz": 18.0, "log10_of_the_rate_per_second": {"r²SCAN": 0.1, "HSE06": 0.1, "DD-PBE0": 0.0, "HISS": -0.6, "HSE06, relaxed": 0.0}, "range_in_decades": 0.7}}}], "barriers_of_the_other_hops_that_were_found,_in_r²SCAN_at_the_lower_cutoff_eV": [1.93, 2.11, 2.43, 3.18], "notes": ["r²SCAN's search also met a minimum 0.49 eV under the start, with the defect 3.0 Å away and 2 of the atoms moved by over 0.5 Å."]}], "note_on_the_runs": "A run of rough relaxations has up to four, with the time of all and the steps of the longest.", "run_times": ["rough r²SCAN relaxations of a search, in our DFT code, 5 runs (171 atoms): 629 to 2,917 s each on 4 vCPUs (AMD EPYC, Intel Xeon).", "rough r²SCAN bands, with their saddles and descents, in our DFT code, 12 runs (171 atoms): 432 to 9,044 s each on 4 vCPUs (AMD EPYC, Intel Xeon).", "r²SCAN saddle search and single point, in our DFT code (171 atoms): 571 s on 8 vCPUs (Intel Xeon).", "single points in HSE06, DD-PBE0, HISS, with the search for lower states, in our DFT code, 2 runs (171 atoms): 45 to 50 s each on one H100.", "HSE06 saddle search and single point, in our DFT code (171 atoms): 53 s on one H100.", "r²SCAN relaxation and single point, in our DFT code (171 atoms): 524 s on 8 vCPUs (Intel Xeon).", "HSE06 relaxation and single point, in our DFT code (171 atoms): 29 s on one H100.", "the whole cell's rough r²SCAN force constants, by finite differences, in our DFT code, 2 runs (171 atoms): 218 to 249 s each on one H100."]}